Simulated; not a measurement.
{"property": "nucleation of a metal on a surface: a small cluster, flat against heaped", "metal": "Sb", "atoms": 6, "substrate": "Mo(110)", "series": ["Sb clusters on Mo(110), by the number of atoms", "Clusters of 6 atoms on Mo(110), by the metal", "Clusters of 6 Sb atoms, by the substrate"], "slab": "The slab was cut from the bulk crystal, and its lowest 48 atoms are held. Its cell has 96 atoms.", "method": "Plane-wave PAW DFT, with a dipole correction, a 3×3 k-mesh and 0.15 eV of Gaussian smearing, from which the energies are extrapolated to none. r²SCAN+rVV10 (cutoff 450 eV) chose the structures. RPBE (420 eV) and PBEsol (420 eV) relaxed those again wherever they give a value, with no wider search. Each of these has its own lattice constant. In the DFT code each final energy had a search for lower electronic states with collinear spins, which doesn't try every magnetic order. There is no spin–orbit, zero-point or thermal term, and no vibrations were calculated. The free atom is in each method's lowest state, which needn't be the real atom's.", "search": "The learned potentials PET-MAD-S v1.6.0 and PET-OMat-S v1.0.0 (with D3) relaxed 200 random, grown and altered starts, and any that split or came within 4.3 Å of its periodic image was dropped. r²SCAN+rVV10 at 450 eV on a 2×2 k-mesh shifted off Γ began to relax 15 of their low structures, and went on with 5, of which 2 had the full settings. A potential also chose some of the relaxations' steps, but every structure here ends on DFT's own forces (at most 0.06 eV/Å, or 0.08 in the other relaxed methods).", "definitions": "A cluster is heaped if an atom sits on top of others, or stands over 1.2 Å above one and clearly further from the slab, so an upright one counts. Any other is called flat, and can be tilted, puckered or even three-dimensional. Either may be a saddle. One under which a bond of the slab has parted counts apart, as reacted. Reactions, alloying and defects weren't searched for. But for their difference, the energies are of the lower of flat and heaped, and a positive binding is a gain.", "known_errors": "This method missed our own marks against measurements. In r²SCAN+rVV10, dimers' binding on metals had a median error of 47% (0.09 eV; always guessing the measured median gives 34%), too strong in 6 of 14, with the right sign in 10 of 11 changes over 0.1 eV. Lone atoms' binding, nearly all on metals, had a median error of 26% (0.53 eV; always guessing the measured median gives 15%), too strong in 21 of 26, with the right sign in 48 of 62 changes over 0.1 eV. Whether the flat cluster of six is the lower gave the observed wetting in 50 of 59 pairs, and wrongly said 'wets' in 9 and 'does not wet' in 0, while guessing that metals alone are wetted gets 50. No nitride, silica or passivated face was among these. A search of twice the effort from another seed, on 25 random pairs of this sort, ended over 0.1 eV lower for 8 of 129 structures and as much higher for 1 (by at most 1.2 eV, or 11% of that one's binding against free atoms). It found 6 forms that the first hadn't, and missed 3. With a denser mesh (and a metal one layer thicker) or a wider sheet, the binding per atom of 12 clusters of four against free atoms moved by at most 0.09 eV (2%). Heaped less flat moved by at most 0.11 eV (10% of its mean size), but for one case whose new search missed the lowest heap, by 2.0 eV.", "doubts": ["Some of these results are doubtful; see the notes after them."], "energies_eV": {"heaped less flat, for the whole cluster (positive if flat is lower)": {"r²SCAN+rVV10": 4.39, "RPBE": 3.84, "PBEsol": 4.19}, "binding per atom, against lone adatoms": {"r²SCAN+rVV10": -0.19, "RPBE": -0.19, "PBEsol": -0.14}, "binding of the last atom, against a lone adatom": {"r²SCAN+rVV10": -0.14, "RPBE": -0.14, "PBEsol": -0.08}, "binding per atom, against free atoms": {"r²SCAN+rVV10": 4.67, "RPBE": 3.93, "PBEsol": 4.89}, "binding against two clusters, of 4 and 2 atoms": {"r²SCAN+rVV10": 0.02, "RPBE": -0.01, "PBEsol": 0.09}, "binding against two clusters, of 3 and 3 atoms": {"r²SCAN+rVV10": -0.19, "RPBE": -0.22, "PBEsol": -0.18}}, "agreement_on_the_sign": {"heaped less flat, for the whole cluster (positive if flat is lower)": "all 3 methods agree", "binding per atom, against lone adatoms": "all 3 methods agree"}, "structures_in_r²SCAN+rVV10": {"surface_cell_ang": [[10.89, -7.7], [7.26, 10.27]], "flat": {"shape": "planar", "raised_atoms": 0, "distances_between_neighbours_ang": [3.13, 3.2, 3.38, 3.38, 3.38, 3.61], "each_atom's_nearest_in_the_slab_ang": ["Mo 2.73, Mo 2.82, Mo 2.88", "Mo 2.71, Mo 2.78, Mo 2.95", "Mo 2.71, Mo 2.76, Mo 3.03, Mo 3.08", "Mo 2.68, Mo 2.81", "Mo 2.79, Mo 2.79, Mo 2.99", "Mo 2.69, Mo 2.80, Mo 2.97"], "heights_over_the_clean_slab's_highest_atom_but_H_ang": [2.35, 2.21, 2.19, 2.24, 2.33, 2.22], "largest_move_of_a_slab_atom_but_H_ang": 0.12, "bader_charge_e": -1.65, "atoms'_Hirshfeld_moments_muB": [0.0, 0.0, 0.0, 0.0, 0.0, 0.0], "moment_of_the_cell_muB": 0.0, "work_function_eV": 4.81, "binding_within_the_cluster_lifted_off_and_frozen_eV": 5.46, "binding_of_that_frozen_cluster_to_the_slab_eV": 22.59, "distance_to_its_periodic_image_ang": 5.4, "atoms_from_its_middle_ang": ["Sb 0.46 -0.40 0.09", "Sb 3.51 -2.32 -0.04", "Sb 1.70 -5.17 -0.06", "Sb -2.90 -0.10 -0.02", "Sb -0.80 2.54 0.07", "Sb -1.96 5.45 -0.04"], "nearest_slab_atoms_ang": ["Mo -3.75 -1.26 -2.28", "Mo -0.94 6.56 -2.27", "Mo 0.77 -6.40 -2.29", "Mo 4.51 -1.16 -2.28", "Mo 1.78 -1.20 -2.16", "Mo 2.65 -3.77 -2.25", "Mo -1.93 1.38 -2.20", "Mo -0.05 3.98 -2.19", "Mo -2.85 3.87 -2.17", "Mo -1.00 -1.28 -2.15", "Mo 0.84 1.38 -2.14", "Mo -3.71 6.50 -2.20", "Mo 3.54 -6.36 -2.16", "Mo -0.08 -3.79 -2.16", "Mo -4.67 1.36 -2.20", "Mo 5.38 -3.78 -2.18"]}, "heaped": {"shape": "three-dimensional", "raised_atoms": 2, "distances_between_neighbours_ang": [2.74, 2.95, 2.95, 2.96, 2.96, 3.43, 3.43], "each_atom's_nearest_in_the_slab_ang": ["Mo 2.69, Mo 2.76, Mo 2.94", "Mo 2.69, Mo 2.76, Mo 2.94", "Mo 4.53", "Mo 4.53", "Mo 2.69, Mo 2.76, Mo 2.94", "Mo 2.69, Mo 2.76, Mo 2.94"], "heights_over_the_clean_slab's_highest_atom_but_H_ang": [2.19, 2.19, 4.49, 4.49, 2.19, 2.19], "largest_move_of_a_slab_atom_but_H_ang": 0.13, "bader_charge_e": -1.25, "atoms'_Hirshfeld_moments_muB": [0.0, 0.0, 0.0, 0.0, 0.0, 0.0], "moment_of_the_cell_muB": 0.0, "work_function_eV": 4.45, "binding_within_the_cluster_lifted_off_and_frozen_eV": 9.66, "binding_of_that_frozen_cluster_to_the_slab_eV": 14.0, "distance_to_its_periodic_image_ang": 9.1, "atoms_from_its_middle_ang": ["Sb -0.71 2.61 -0.76", "Sb 2.69 0.20 -0.76", "Sb -1.12 0.79 1.53", "Sb 1.12 -0.79 1.53", "Sb 0.71 -2.60 -0.77", "Sb -2.69 -0.19 -0.77"], "nearest_slab_atoms_ang": ["Mo -3.68 -1.34 -2.99", "Mo -0.04 -3.91 -2.99", "Mo 0.04 3.92 -2.99", "Mo 3.68 1.34 -2.99", "Mo 1.80 -1.27 -2.92", "Mo -1.80 1.27 -2.92", "Mo -0.93 -1.31 -2.84", "Mo 0.93 1.32 -2.84", "Mo -2.72 3.87 -2.87", "Mo 2.72 -3.86 -2.87", "Mo -4.55 1.28 -2.87", "Mo 4.55 -1.27 -2.87"]}}, "lone_adatom": {"binding_against_the_free_atom_eV": {"r²SCAN+rVV10": 4.86, "RPBE": 4.12, "PBEsol": 5.03}, "in_r²SCAN+rVV10": {"each_atom's_nearest_in_the_slab_ang": ["Mo 2.71, Mo 2.71, Mo 3.03, Mo 3.03"], "heights_over_the_clean_slab's_highest_atom_but_H_ang": [2.15], "largest_move_of_a_slab_atom_but_H_ang": 0.09, "bader_charge_e": -0.42, "atoms'_Hirshfeld_moments_muB": [0.0], "moment_of_the_cell_muB": 0.0, "work_function_eV": 4.78}}, "free_atom's_unpaired_electrons": {"r²SCAN+rVV10": 3.0, "RPBE": 3.0, "PBEsol": 3.0}, "clean_slab_in_r²SCAN+rVV10": {"work_function_eV": 4.75}, "other_runs": "Those of the lone adatom, the clean slab and the other references are in this pair's record of two atoms, and each smaller cluster's in its own.", "notes_on_the_results": {"doubts": ["With 5 Sb a learned potential gave a lower structure that came too near its periodic image, such as an endless chain, so a larger cell may hold a lower and longer shape."]}, "run_times": ["search for a cluster's structures on the learned potential PET-MAD-S v1.6.0 (102 atoms): 826 s on 8 vCPUs (AMD EPYC).", "search for a cluster's structures on the learned potential PET-OMat-S v1.0.0 (102 atoms): 365 s on 8 vCPUs (AMD EPYC).", "r²SCAN+rVV10 points of a first look at a cluster (first steps chosen on PET-MAD-S v1.6.0, corrected to them), in the DFT code, 8 runs (102 atoms): 244 to 356 s each on 8 vCPUs (AMD EPYC 9755).", "r²SCAN+rVV10 points of a first look at a cluster (first steps chosen on PET-OMat-S v1.0.0, corrected to them), in the DFT code, 7 runs (102 atoms): 263 to 434 s each on 8 vCPUs (AMD EPYC 9755).", "r²SCAN+rVV10 points that relax a cluster (first steps chosen on PET-MAD-S v1.6.0, corrected to them), in the DFT code, 3 runs (102 atoms): 158 to 221 s each on 8 vCPUs (AMD EPYC 9755).", "r²SCAN+rVV10 points that relax a cluster, with the search for lower states (first steps chosen on PET-OMat-S v1.0.0, corrected to them), in the DFT code (102 atoms): 1,536 s on 32 vCPUs (Intel Xeon).", "r²SCAN+rVV10 points that relax a cluster, with the search for lower states (first steps chosen on PET-MAD-S v1.6.0, corrected to them), in the DFT code (102 atoms): 879 s on 32 vCPUs (Intel Xeon).", "RPBE points that relax a cluster, with the search for lower states (first steps chosen on PET-OMat-S v1.0.0, corrected to them), in the DFT code (102 atoms): 452 s on 32 vCPUs (AMD EPYC 9755).", "PBEsol points that relax a cluster, with the search for lower states (first steps chosen on PET-OMat-S v1.0.0, corrected to them), in the DFT code (102 atoms): 588 s on 32 vCPUs (AMD EPYC 9755).", "r²SCAN+rVV10 single points of a cluster lifted off its slab, with the search for lower states, in the DFT code, 2 runs (6 atoms): 153 to 387 s each on 8 vCPUs (AMD EPYC 9755).", "RPBE points that relax a cluster, with the search for lower states (first steps chosen on PET-MAD-S v1.6.0, corrected to them), in the DFT code (102 atoms): 295 s on 32 vCPUs (Intel Xeon).", "PBEsol points that relax a cluster, with the search for lower states (first steps chosen on PET-MAD-S v1.6.0, corrected to them), in the DFT code (102 atoms): 475 s on 32 vCPUs (AMD EPYC 9755)."]}